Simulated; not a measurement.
{"formula": "Ba7In10", "space_group": "R-3m", "property": "magnetic ground state among collinear orders", "method": {"name": "r²SCAN", "program": "dft", "known_error": "On metals with no moment on V to Ni or in an f shell in our tests, it told rightly whether a magnet has a net moment or is an antiferromagnet in 4 of 7, gave moments to 7 of 18 that have no magnetic order, and made weak magnets' moments several times too large. Its competing phases and elements may have used any of our builds. Put on one zero, their energies agreed within 0.13 meV per atom in nine of ten, but about one magnetic run in fifty ended in another state."}, "notes": ["The moments are spins alone, and a site's is that within a sphere whose radius is about 0.4 of its atom's shortest bond.", "A label such as Ba4 counts that element's sites, in the structure's order.", "The polarisation is averaged over about 0.1 eV.", "This is the lowest state found from seven collinear starts."], "caution": "Some of these results are doubtful; see the notes after them.", "structure": {"cell": {"a": 6.403, "c": 50.959}, "sites": [["Ba", "3a", 0, 0, 0], ["Ba", "6c", 0, 0, 0.1398], ["Ba", "6c", 0, 0, 0.372], ["Ba", "6c", 0, 0, 0.448], ["In", "6c", 0, 0, 0.2107], ["In", "6c", 0, 0, 0.3031], ["In", "18h", 0.1595, 0.8405, 0.9242]], "relaxed_in": "r²SCAN", "starting_structure": "a guess, made by putting other elements into another crystal's structure, and relaxing or resizing it with learned potentials"}, "values": {"magnetic_order": "ferromagnetic", "kind_of_order_is_decided_in_this_method": false, "net_moment_μB_per_formula_unit": 0.58, "magnetisation_T": 0.011, "site_moments_μB": {"Ba4": 0.04}, "spin_polarisation_at_fermi_level_percent": 22}, "ground_state": {"method": "r²SCAN", "program": "dft", "energy_above_hull_meV_per_atom": 38}, "notes_on_the_results": {"notes": ["Its moments are too faint for the states to be ranked, so the kind of order isn't decided.", "DFT often gives a metal weak moments that the real one lacks, so this one's may not be real."]}}